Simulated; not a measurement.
{"subject": "Segregation of V to the (11-21)[1-100] symmetric tilt boundary of Ru (hcp)", "series": ["Guests at the (11-21)[1-100] symmetric tilt boundary of Ru (hcp), in which the guest changes", "V at the grain boundaries of Ru (hcp), in which the boundary changes", "V at the (11-21)[1-100] symmetric tilt boundary of hcp metals, in which the host changes"], "method": "Plane-wave PAW r²SCAN, at a cutoff of 450 eV, with no spin–orbit coupling, zero-point energy or entropy. The periodic cell has 160 sites and one guest for every 0.84 nm² of the boundary, 9.4 Å from its images. Its size is fixed, and its second boundary, whose atoms are held, is 12.9 Å away. The learned potential PET-MAD proposed forms at the boundary from 21 starts. r²SCAN relaxed 6 of those forms, mostly the likeliest to be lowest. The perfect crystal, in a cell of 96 sites, was searched likewise. The starts had the guest both on sites and in holes, and an atom that it replaces goes to the perfect crystal. A guest beside a vacancy wasn't tried, and a large one may lie lower there. Relaxations ran to 0.015 eV/Å, looser than the program's default, on 5 k-points with a Gaussian smearing of 0.25 eV. Each energy is a single point on 29 k-points, at a smearing of 0.15 eV, with a search for lower electronic states, extrapolated to no smearing. In those the program solves a few k-points and interpolates to the rest, which isn't its default, and the search's trials take a coarser mesh. The other cells' meshes are about as dense. The other methods are such single points on r²SCAN's lowest structures, scaled to their own volume of Ru: PBEsol (360 eV, lengths × 0.9954) and RPBE (360 eV, lengths × 1.0116). Neighbours are an element's atoms up to 1.25 times as far as its nearest. A segregation energy is a form's energy less that of the guest's lowest form in the perfect crystal, so a negative one means that the boundary binds it. Whether the guest would dissolve or precipitate isn't tested.", "known_errors": "In our tests on 14 cases in metals, twice the area moved the lowest segregation energy by 0.04 eV on average (6% of the mean size, and at most 0.20 eV), and the change in the work of separation by 0.05 eV on average (5% of the mean size, and at most 0.39 eV). Harder searches on other potentials found a form over 0.05 eV lower, in the bulk or at the boundary, in none of 40 random cases, and on the faces in 1 of 40.", "lab_check": "This sort missed its lab check, of segregation energies in metals. Differences between guests' enthalpies in one metal were off by 0.43 eV, or 139% of their measured size. The median of three of our higher-energy boundaries stood for a polycrystal. Ours is the lowest site's energy at 0 K, while a measurement is made hot, and averages over many sites.", "clean_boundary": {"method": "r²SCAN", "crystal": "hcp", "disorientation_deg": 35.21, "energy_J_m2": 0.995, "excess_volume_A": 0.05, "work_of_separation_J_m2": 6.13, "roomiest_hole_radius_A": 1.89, "roomiest_hole_radius_in_the_bulk_A": 1.89, "repeat_in_coincidence_cells": 1, "found_by": "A search of 2,897 trials on interatomic potentials, ranked by the learned PET-MAD, varied the grains' slide, the boundary's number of atoms and its repeat, at the crystal's composition. r²SCAN relaxed the lowest candidates, and this is the lowest of those that ended soundly, or the simplest that ties with it."}, "in_the_perfect_crystal": [{"form": "in place of Ru", "r²SCAN": {"site_without_the_guest": {"neighbours": "12 Ru at a mean 2.67 Å", "Voronoi_volume_A3": 13.5}, "guest_to_neighbours_A": {"Ru": [2.63, 2.63, 2.63, 2.63, 2.63, 2.63, 2.7, 2.7, 2.7, 2.7, 2.7, 2.71]}, "guest_Voronoi_volume_A3": 13.4, "largest_move_of_the_host_A": 0.01, "guest_Bader_charge_e": 1.17, "guest_Hirshfeld_moment_muB": 0.0}, "PBEsol": {"guest_Hirshfeld_moment_muB": 0.0}, "RPBE": {"guest_Hirshfeld_moment_muB": 0.0}}], "at_the_boundary": [{"form": "in place of Ru, 1.3 Å from the plane (the roomiest site)", "such_places_per_nm2": 9.55, "r²SCAN": {"site_without_the_guest": {"neighbours": "12 Ru at a mean 2.70 Å", "Voronoi_volume_A3": 13.7}, "guest_to_neighbours_A": {"Ru": [2.5, 2.53, 2.54, 2.61, 2.65, 2.66, 2.66, 2.68, 2.73, 2.74, 2.93]}, "guest_Voronoi_volume_A3": 13.5, "largest_move_of_the_host_A": 0.1, "guest_Bader_charge_e": 1.17, "guest_Hirshfeld_moment_muB": 0.0, "segregation_energy_eV": -0.33}, "PBEsol": {"guest_Hirshfeld_moment_muB": 0.0}, "RPBE": {"guest_Hirshfeld_moment_muB": 0.0}}, {"form": "in place of Ru, 0.7 Å from the plane", "such_places_per_nm2": 9.55, "r²SCAN": {"site_without_the_guest": {"neighbours": "12 Ru at a mean 2.71 Å", "Voronoi_volume_A3": 13.7}, "guest_to_neighbours_A": {"Ru": [2.48, 2.52, 2.57, 2.61, 2.62, 2.68, 2.68, 2.68, 2.69, 2.8, 2.97, 3.08]}, "guest_Voronoi_volume_A3": 13.5, "largest_move_of_the_host_A": 0.07, "guest_Bader_charge_e": 1.17, "guest_Hirshfeld_moment_muB": 0.0, "segregation_energy_eV": -0.32}}, {"form": "in place of Ru, on the plane", "such_places_per_nm2": 4.77, "r²SCAN": {"site_without_the_guest": {"neighbours": "12 Ru at a mean 2.70 Å", "Voronoi_volume_A3": 13.7}, "guest_to_neighbours_A": {"Ru": [2.51, 2.51, 2.57, 2.57, 2.65, 2.65, 2.72, 2.72, 2.75, 2.75, 2.91, 2.91]}, "guest_Voronoi_volume_A3": 13.5, "largest_move_of_the_host_A": 0.08, "guest_Bader_charge_e": 1.15, "guest_Hirshfeld_moment_muB": 0.0, "segregation_energy_eV": -0.27}}, {"form": "in place of Ru, 1.9 Å from the plane", "such_places_per_nm2": 9.55, "r²SCAN": {"site_without_the_guest": {"neighbours": "12 Ru at a mean 2.68 Å", "Voronoi_volume_A3": 13.6}, "guest_to_neighbours_A": {"Ru": [2.5, 2.6, 2.62, 2.62, 2.64, 2.65, 2.67, 2.7, 2.71, 2.73, 2.83, 2.83]}, "guest_Voronoi_volume_A3": 13.4, "largest_move_of_the_host_A": 0.12, "guest_Bader_charge_e": 1.16, "guest_Hirshfeld_moment_muB": 0.0, "segregation_energy_eV": -0.19}}, {"form": "in place of Ru, 2.6 Å from the plane (the tightest site)", "such_places_per_nm2": 9.55, "r²SCAN": {"site_without_the_guest": {"neighbours": "12 Ru at a mean 2.67 Å", "Voronoi_volume_A3": 13.4}, "guest_to_neighbours_A": {"Ru": [2.6, 2.61, 2.62, 2.62, 2.64, 2.64, 2.67, 2.68, 2.7, 2.71, 2.71, 2.73]}, "guest_Voronoi_volume_A3": 13.3, "largest_move_of_the_host_A": 0.03, "guest_Bader_charge_e": 1.16, "guest_Hirshfeld_moment_muB": 0.0, "segregation_energy_eV": -0.11}}, {"form": "in place of Ru, 3.2 Å from the plane", "such_places_per_nm2": 9.55, "r²SCAN": {"site_without_the_guest": {"neighbours": "12 Ru at a mean 2.67 Å", "Voronoi_volume_A3": 13.4}, "guest_to_neighbours_A": {"Ru": [2.59, 2.6, 2.63, 2.64, 2.64, 2.66, 2.66, 2.66, 2.7, 2.7, 2.71, 2.75]}, "guest_Voronoi_volume_A3": 13.3, "largest_move_of_the_host_A": 0.02, "guest_Bader_charge_e": 1.17, "guest_Hirshfeld_moment_muB": 0.0, "segregation_energy_eV": -0.09}}], "lowest_form": {"segregation_energy_eV": {"r²SCAN": -0.33, "PBEsol": -0.31, "RPBE": -0.28}, "agreement": "The methods agree on the sign. In r²SCAN, PBEsol and RPBE the boundary binds the guest. They span 0.05 eV, or 15% of the largest."}, "cohesion": {"method": "The cell is parted at the weakest cut that was found for the clean boundary (others may be as weak) by 13 Å of vacuum, with a dipole correction, and relaxed. The change in the work of separation is the guest's energy on the faces less that in its lowest form at the boundary (Rice and Wang's measure), so a positive one strengthens it and a negative one embrittles it. This is ideal brittle parting, with no plasticity, and it matters only as far as the guest gathers there. r²SCAN relaxed 7 of the potential's forms on the faces.", "lab_check": "This sort passed its lab check, of the sign of a guest's effect on cohesion in metals. Most of those measurements are loose, and the size of the change is unchecked.", "doubts": ["Some of these results are doubtful; see the notes after them."], "with_the_guest_in_its_lowest_form_on_or_just_under_either_face": {"form": "in place of Ru, 2.4 Å beneath the outermost plane of a face", "r²SCAN": {"site_without_the_guest": {"neighbours": "12 Ru at a mean 2.66 Å", "Voronoi_volume_A3": 13.3}, "guest_to_neighbours_A": {"Ru": [2.47, 2.59, 2.61, 2.61, 2.62, 2.65, 2.66, 2.68, 2.68, 2.7, 2.71, 2.74]}, "guest_Voronoi_volume_A3": 13.0, "largest_move_of_the_host_A": 0.11, "guest_Bader_charge_e": 1.18, "guest_Hirshfeld_moment_muB": 0.03, "change_in_work_function_eV": 0.04, "segregation_energy_eV": -0.36}, "PBEsol": {"guest_Hirshfeld_moment_muB": 0.0}, "RPBE": {"guest_Hirshfeld_moment_muB": 0.0}, "change_in_work_of_separation_eV_per_guest": {"r²SCAN": -0.03, "PBEsol": -0.05, "RPBE": -0.06}, "at_this_coverage": {"r²SCAN": {"J_m2": -0.01, "percent_of_the_clean_work": -0.1}}, "agreement": "In RPBE it lowers the work of separation of the boundary. In r²SCAN and PBEsol the value is within 0.05 eV of zero. They span 0.03 eV, or 50% of the largest."}, "with_the_guest_left_where_that_cut_finds_it": "That cut misses the guest, which stays 1.1 Å under a face.", "notes_on_the_results": {"doubts": ["In r²SCAN, on the faces, the cell without the guest is magnetic, which may be an artefact."]}}, "structure": {"about": "The lowest form at the boundary, relaxed in r²SCAN, in Å, from the guest outwards. The boundary is normal to z.", "cell": [[9.367, 0.0, 0.0], [-4.684, 8.943, 0.0], [0.0, 0.0, 25.881]], "atoms": "V 0.00 0.00 0.00; Ru -1.39 -1.97 0.67; Ru 2.13 0.30 1.34; Ru -1.46 1.99 -0.58; Ru 0.84 1.61 -1.87; Ru -2.31 -0.41 -1.25; Ru 0.87 -2.44 -0.59; Ru 0.05 -0.83 -2.53; Ru -0.31 -0.04 2.66; Ru 2.39 -0.41 -1.26; Ru 0.94 2.49 0.64; Ru -2.56 0.31 1.40; Ru 1.15 -2.05 2.06; Ru -1.17 2.42 2.05; Ru -1.50 1.19 -3.17; Ru -1.50 -2.85 -1.89; Ru 3.21 2.01 -0.59; Ru 3.24 -2.02 0.64; Ru 1.18 1.98 3.29; Ru 0.02 4.05 -1.25; Ru -1.16 -2.48 3.30; Ru -0.15 -4.18 1.36; Ru 2.02 -0.43 3.95; Ru -3.78 2.46 0.64; Ru -3.84 1.62 -1.89; Ru -3.53 -2.05 2.06; Ru 0.84 0.79 -4.48; Ru -2.29 -1.24 -3.83; Ru 0.83 -3.27 -3.18; Ru 3.18 1.20 -3.19; Ru -4.66 0.01 0.01; Ru 3.19 -2.86 -1.89; Ru 2.40 -1.25 -3.83; Ru -2.66 -0.43 3.96; Ru -2.28 3.64 -2.53; Ru -1.12 1.60 4.59; Ru -2.30 -4.44 0.00; Ru 0.05 3.23 -3.83; Ru 2.40 3.65 -2.53; Ru 2.36 -4.47 0.01; Ru 4.38 -0.03 2.67; Ru -3.50 1.99 3.31; Ru -0.34 -0.86 5.23; Ru 0.05 -1.66 -5.12; Ru 4.73 -0.84 -2.53; Ru 3.53 -2.47 3.31; Ru 1.22 -2.88 4.60; Ru 2.03 4.44 2.68; Ru -0.31 4.04 3.96; Ru -2.64 4.44 2.68; Ru -1.51 0.38 -5.75; Ru -3.85 0.79 -4.48; Ru -1.51 -3.68 -4.48; Ru 3.56 1.59 4.59; Ru 5.55 -2.46 -0.59; Ru 1.22 1.18 5.89; Ru -2.29 2.82 -5.11; Ru 4.50 -4.17 1.38; Ru 2.39 2.82 -5.11; Ru -4.67 4.06 -1.25; Ru 3.18 0.38 -5.75; Ru 3.18 -3.69 -4.48; Ru 2.00 3.62 5.23; Ru -5.88 2.43 2.06; Ru -4.63 3.22 -3.83; Ru 0.05 2.41 -6.40; Ru -1.12 -3.30 5.89; Ru 4.34 -0.85 5.24; Ru -2.68 3.62 5.24; Ru -3.46 1.18 5.89; Ru 2.01 -1.26 6.54; Ru 0.83 -0.03 -7.05; Ru -2.29 -2.06 -6.40; Ru 0.84 -4.09 -5.75; Ru 2.39 -2.06 -6.40; Ru 5.52 -3.28 -3.18; Ru 4.73 -1.65 -5.12; Ru -2.68 -1.27 6.54; Ru -0.33 3.20 6.54; Ru -1.12 0.77 7.18; Ru -5.00 4.04 3.96; Ru 3.57 -3.29 5.89; Ru -0.33 -1.67 7.82; Ru 5.90 -2.88 4.60; Ru -3.85 -0.03 -7.05; Ru 3.57 0.77 7.18; Ru 0.05 -2.47 -7.69; Ru 1.22 -3.70 7.18; Ru -4.64 2.41 -6.40; Ru -2.29 2.00 -7.70; Ru 2.39 2.00 -7.70; Ru -1.51 4.44 -7.05; Ru -1.51 -0.46 -8.34; Ru 2.01 2.80 7.82; Ru 1.22 0.37 8.46; Ru -2.67 2.80 7.82; Ru -5.02 3.21 6.54; Ru 3.17 -0.46 -8.34; Ru 5.52 -4.09 -5.75; Ru 4.35 -1.67 7.82; Ru 0.02 1.57 -8.98; Ru -3.46 0.37 8.46; Ru 0.83 4.01 -8.34; Ru 4.74 -2.48 -7.70; Ru -0.33 2.40 9.10; Ru -1.12 -4.10 8.46; Ru 2.01 -2.07 9.10; Ru -2.67 -2.07 9.10; Ru -2.33 -2.90 -8.98; Ru 0.87 -0.85 -9.64; Ru 2.36 -2.90 -8.98; Ru -1.11 -0.04 9.75; Ru 5.91 -3.70 7.18; Ru -3.85 4.02 -8.34; Ru 3.57 -4.10 8.46; Ru -4.67 1.57 -8.98; Ru -6.20 4.44 -7.04; Ru 3.57 -0.04 9.75; Ru -1.47 3.62 -9.64; Ru -3.82 -0.85 -9.64; Ru -2.32 1.16 -10.25; Ru 2.36 1.16 -10.25; Ru -5.01 2.40 9.10; Ru -0.33 -2.48 10.41; Ru 0.02 -3.31 -10.25; Ru 1.23 4.43 9.75; Ru 2.01 1.99 10.41; Ru -2.67 1.99 10.41; Ru -1.45 -1.28 -10.86; Ru 1.23 -0.46 11.04; Ru -3.45 4.43 9.75; Ru 0.89 3.19 -10.86; Ru 3.24 -1.28 -10.86; Ru 4.35 -2.48 10.41; Ru -3.46 -0.46 11.04; Ru -0.14 0.86 -11.59; Ru 4.70 -3.31 -10.25; Ru -0.30 1.56 11.69; Ru -1.11 4.01 11.04; Ru -3.79 3.19 -10.86; Ru -6.16 3.62 -9.64; Ru 2.04 -2.91 11.68; Ru -2.64 -2.91 11.69; Ru 2.20 -3.61 -11.59; Ru -2.48 -3.61 -11.59; Ru 1.17 -1.28 -12.31; Ru -1.15 -0.85 12.35; Ru -4.82 0.86 -11.59; Ru -1.17 3.19 -12.31; Ru -4.98 1.56 11.69; Ru -3.52 -1.28 -12.31; Ru 3.54 -0.85 12.35; Ru 1.19 3.62 12.35; Ru -5.80 4.01 11.04; Ru 2.04 1.16 -12.92; Ru -2.64 1.16 -12.92; Ru -3.49 3.62 12.35; Ru -0.30 -3.31 -12.92; Ru -5.86 3.19 -12.31; Ru 4.39 -3.31 -12.92"}, "run_times": ["relaxations with the learned potential PET-MAD, which propose the guest's sites, 3 runs (96 to 160 atoms): 106 to 175 s each on 16 vCPUs (AMD EPYC, Intel Xeon).", "r²SCAN relaxation, 3 runs (96 atoms): 79 to 1,116 s each on 8 vCPUs (AMD EPYC, Intel Xeon).", "r²SCAN relaxation, in which at least one calculation stopped for want of memory: 3,415 s on 8 vCPUs (Intel Xeon).", "r²SCAN relaxation, 7 runs (97 to 160 atoms): 288 to 1,577 s each on 16 vCPUs (AMD EPYC 9755, Intel Xeon).", "r²SCAN single point, with a search for lower electronic states, in the DFT code (96 atoms): 659 s on 8 vCPUs (AMD EPYC).", "r²SCAN single point, with a search for lower electronic states, in the DFT code (96 atoms): 521 s on 16 vCPUs (Intel Xeon).", "PBEsol stresses of the perfect crystal, for its lattice, in the DFT code (2 atoms): 13 s on 16 vCPUs (AMD EPYC).", "PBEsol single point, with a search for lower electronic states, in the DFT code, 2 runs (96 atoms): 295 to 403 s each on 8 vCPUs (AMD EPYC).", "RPBE stresses of the perfect crystal, for its lattice, in the DFT code (2 atoms): 13 s on 16 vCPUs (AMD EPYC).", "RPBE single point, with a search for lower electronic states, in the DFT code, 2 runs (96 atoms): 255 to 363 s each on 8 vCPUs (AMD EPYC).", "r²SCAN relaxation, 3 runs (160 atoms): 11 to 89 s each on one H200.", "r²SCAN relaxation, in which at least one calculation stopped for want of memory, 8 runs: 805 to 4,270 s each on 16 vCPUs (AMD EPYC).", "r²SCAN relaxation (160 atoms): 477 s on 32 vCPUs (AMD EPYC).", "r²SCAN single point, with a search for lower electronic states, in the DFT code, 3 runs (160 atoms): 60 to 249 s each on one H200.", "r²SCAN single point, with a search for lower electronic states, in the DFT code, 12 runs (160 atoms): 37 to 323 s each on one H100.", "PBEsol single point, with a search for lower electronic states, in the DFT code, 3 runs (160 atoms): 32 to 52 s each on one H100.", "PBEsol single point, with a search for lower electronic states, in the DFT code, 2 runs (160 atoms): 25 to 104 s each on one H200.", "RPBE single point, with a search for lower electronic states, in the DFT code, 4 runs (160 atoms): 30 to 59 s each on one H100.", "r²SCAN relaxation, 11 runs (160 to 161 atoms): 41 to 107 s each on one H100.", "RPBE single point, with a search for lower electronic states, in the DFT code (160 atoms): 42 s on one H200."]}